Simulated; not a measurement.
{"material": "P4/mmm BaNb₄O₆(100) on R-3m NaYS₂(10-14)", "family": "metals on semiconductors and insulators", "design": {"substrate": "NaYS2", "film": "BaNb4O6", "fit": 1}, "method": "One abrupt interface between two stoichiometric slabs in vacuum, at 0 K, with the film strained to the substrate. Indices are on the axes of each space group's standard setting. Each crystal was relaxed beforehand in r²SCAN+rVV10 in VASP. The learned potential PET-MAD ranked its faces and endings, and with D3 chose the arrangement, and but for magnetic metals and some other magnets set the film's thinning and inner displacements and each slab's far face, which DFT holds as they are. r²SCAN+rVV10 in our DFT code (PAW, 480 eV, dipole correction) relaxed up to 6 Å on each side of the interface, and the same atoms of each slab alone, for up to three pairs of endings. The values are those of the pair with the highest work of separation less the cost of its two cuts, which is the potential's less what the bare slabs gain in DFT. Band edges are those of the unstrained bulk crystals in HSE06, plus any spin–orbit shift from r²SCAN in VASP, lined up by the atoms' potentials in each slab's middle, and followed to the interface along any field there.", "check_against_measurements": {"summary": "The barriers were compared with published measurements on 249 pairs, whatever face was measured and with a pair's two barriers related by its measured gap, and were 0.45 eV off for electrons and 0.53 for holes (root mean square), with the largest misses on wide gaps. Their differences between two substrates under one metal beat predicting none, though for electrons only narrowly without the gaps of over 5 eV, but those between two metals on one substrate didn't: they were 0.44 eV off against 0.38, though 70% of those measured at 0.2 eV or more had the right sign. The works were compared with those of 62 pairs, mostly from liquid drops on ceramics or glass and then raised by 28% (the median by which the solid metals' calculated surface energies exceed their liquids' measured surface tensions), and were 0.76 J/m² too high on average, most of all on nitrides, SiC and diamond, and their differences were worse than predicting none (1.04 against 0.54 J/m²). The dipole is unchecked. Where two metals' barriers were calculated to differ by 0.65 eV or more, the measured difference was typically a third of that, so a ranking of metals is the calculation's, and may not hold in real contacts. The 25 electron barriers that were calculated at 0.6 eV or less, with 1.5 eV or more for holes, were 0.5 eV too low on average. About a fifth of the library was added after this comparison: most of its magnets, ordered alloys and semimetals, every crystal of over 24 atoms, and those with Pr, Nd or a noble gas. Eleven electron barriers with those metals, seven of them Cr's, were then 0.77 eV off, or 0.43 without Cr on BN, which was 2.2 eV too low. Three more were stopped unfinished.", "properties": {"electron barrier": {"bar": "missed, with an error in a change of substrate of 0.63 eV, against a bar of 0.40 and 1.31 for predicting no change", "least_change_taken_as_resolved": "0.65 eV"}, "hole barrier": {"bar": "missed, with an error in a change of substrate of 0.80 eV, against a bar of 0.40 and 1.71 for predicting no change", "least_change_taken_as_resolved": "0.8 eV"}}, "failed": {"a barrier's change between two metals on one substrate": "an error of 0.44 eV, against a bar of 0.40 and 0.38 for predicting no change", "work of separation": "an error in a change of 1.04 J/m², against a bar of 0.45 and 0.54 for predicting no change"}}, "known_limit": "Against measurements of liquid metals on crystals with a gap, this method's works of separation did worse than predicting no change. They are those of ideal, clean faces, and can be many times the measured ones, above all on diamond, SiC and nitrides. Our DFT code often warns that a k-mesh, which is shifted off Γ, lacks the crystal's symmetry. For 107 bulk crystals with that warning, the HSE06 gaps were within 0.1 eV of VASP's. Its effect on the slabs is untested.", "warnings": ["Nothing tests how far the two crystals would react in time, or whether this interface could be grown. Other faces, endings or oxygen contents can give very different values."], "substrate": {"formula": "NaYS2", "space_group": "R-3m", "lattice_lengths_A": [3.959, 3.959, 19.667], "face": "(10-14)", "cells_in_the_ending": 1, "outer_planes_before_relaxing": "NaYS₂, NaYS₂ at 2.9 Å", "on_the_relaxed_bare_face": "each element's outermost atom lies at a depth of 0.0 Å for S, 0.1 Å for Na and 0.3 Å for Y", "hse06_gap_eV": 3.18, "r2scan_rvv10_gap_without_spin_orbit_coupling_eV": 2.63, "spin_orbit_coupling_included": true, "bare_ionisation_energy_eV": 5.78, "bare_electron_affinity_eV": 2.6}, "film": {"formula": "BaNb4O6", "space_group": "P4/mmm", "lattice_lengths_A": [4.181, 4.181, 8.195], "face": "(100)", "cells_in_the_ending": 1, "outer_planes_before_relaxing": "Nb₃O₃, BaNbO₃ at 2.1 Å", "on_the_relaxed_bare_face": "each element's outermost atom lies at a depth of 0.0 Å for O, 0.4 Å for Nb and 2.5 Å for Ba", "note": "The lattice lengths are the unstrained crystal's, and the bare levels the strained film's.", "bare_work_function_eV": 3.34}, "fit": "2 cells of BaNb₄O₆(100) on 2 of NaYS₂(10-14), with [001] along [1-210], in 63.3 Å² and 122 atoms; the film is strained by −3.4% and −4.4% in the plane and +2.1% along its normal", "values": {"electron_barrier_eV": 1.0, "hole_barrier_eV": 2.18, "work_of_separation_J_per_m2": 1.29, "shortest_distance_across_A": 2.41, "interface_dipole_eV": -0.27}, "standard_errors": {}, "definitions": {"electron_barrier_eV": "The substrate's conduction edge less the Fermi level.", "hole_barrier_eV": "The Fermi level less the substrate's valence edge.", "work_of_separation_J_per_m2": "The energy to part the interface into two relaxed slabs, with the film still strained.", "shortest_distance_across_A": "The shortest distance between an atom of the substrate and one of the film.", "interface_dipole_eV": "How far joining raises the film's levels against the substrate's, from where a common vacuum level puts them."}, "search": ["the learned potential PET-MAD, with D3's dispersion, relaxed 32 placings of 2 pairs of endings, and has a work of separation of 1.36 J/m² for this one", "NaYS₂ ends, before relaxing and in one cell of its face, in NaYS₂, NaYS₂ at 2.9 Å", "BaNb₄O₆ ends, before relaxing and in one cell of its face, in Nb₃O₃, BaNbO₃ at 2.1 Å"], "other_endings": ["in the same DFT with BaNb₄O₆ ending in BaNbO₃, Nb₃O₃ at 2.1 Å, which ranks 0.59 J/m² behind: electron barrier 0.64 eV, hole barrier 2.54 eV, dipole −1.35 eV and work of separation 0.75 J/m², with a bare work function of 1.89 eV for BaNb₄O₆ and O–Y nearest across (its joined cell's furthest atom, of Ba, moved 0.24 Å)"], "bonding": "shortest distance across 2.41 Å (O–Y, the film's atom first); contacts within 1.17 times their covalent radii and 0.7 Å of both atoms' shortest: O–Y 6.3 per nm² at 2.41–2.49 Å, Nb–S 6.3 per nm² at 2.52–2.59 Å, Nb–Y 1.6 per nm² at 3.06 Å, Nb–Na 1.6 per nm² at 3.18 Å", "structure": {"cell_A": [[7.917, 0.0, 0.0], [0.0, 7.992, 0.0], [0.0, 0.0, 44.8]], "symbols": "S Na Y S S Na Y S S Na Y S S Na Y S S Na Y S S Na Y S S Na Y S S Na Y S S Na Y S S Na Y S S Na Y S S Na Y S S Na Y S S Na Y S Ba Nb O O O Nb Nb Nb O O O Ba Nb O O O Nb Nb Nb O O O Ba Nb O O O Nb Nb Nb O O O Ba Nb O O O Nb Nb Nb O O O Ba Nb O O O Nb Nb Nb O O O Ba Nb O O O Nb Nb Nb O O O", "substrate_atoms": 56, "positions_from_the_learned_potential_A": [[1.98, 6.35, 7.22], [3.96, 4.25, 7.34], [3.96, 0.13, 7.51], [1.98, 2.05, 7.42], [3.96, 0.29, 10.15], [1.98, 6.17, 10.14], [1.98, 2.21, 10.15], [3.96, 4.09, 10.24], [1.98, 2.25, 12.91], [3.96, 0.15, 12.98], [3.96, 4.14, 12.98], [1.98, 6.04, 13.05], [3.96, 4.21, 15.72], [1.98, 2.11, 15.79], [1.98, 6.11, 15.79], [3.96, 0.01, 15.87], [1.98, 6.17, 18.54], [3.96, 4.07, 18.61], [3.96, 0.07, 18.61], [1.98, 1.97, 18.68], [3.96, 0.13, 21.37], [2.07, 6.0, 21.38], [2.04, 2.04, 21.4], [3.96, 3.88, 21.66], [1.95, 2.07, 24.2], [7.92, 7.86, 23.89], [7.92, 4.03, 24.02], [2.0, 5.84, 24.22], [5.94, 6.35, 7.22], [0.0, 4.25, 7.34], [0.0, 0.13, 7.51], [5.94, 2.05, 7.42], [0.0, 0.29, 10.15], [5.94, 6.17, 10.14], [5.94, 2.21, 10.15], [7.92, 4.09, 10.24], [5.94, 2.25, 12.91], [7.92, 0.15, 12.98], [7.92, 4.14, 12.98], [5.94, 6.04, 13.05], [7.92, 4.21, 15.72], [5.94, 2.11, 15.79], [5.94, 6.11, 15.79], [7.92, 0.01, 15.87], [5.94, 6.17, 18.54], [7.92, 4.07, 18.61], [7.92, 0.07, 18.61], [5.94, 1.97, 18.68], [0.0, 0.15, 21.31], [5.85, 6.0, 21.38], [5.88, 2.04, 21.4], [7.92, 3.92, 21.42], [5.96, 2.07, 24.19], [3.96, 7.94, 24.65], [3.96, 3.96, 25.04], [5.91, 5.84, 24.22], [3.96, 7.95, 37.51], [0.01, 1.96, 37.46], [0.0, 7.95, 37.58], [2.08, 1.95, 37.51], [5.85, 1.96, 37.51], [0.0, 7.95, 35.48], [1.95, 1.96, 35.46], [5.98, 1.96, 35.46], [3.96, 1.96, 35.5], [2.09, 7.95, 35.38], [5.83, 7.95, 35.38], [3.96, 7.95, 33.27], [0.0, 1.96, 33.23], [0.0, 7.95, 33.28], [2.07, 1.95, 33.27], [5.85, 1.96, 33.27], [0.0, 7.95, 31.18], [1.97, 1.95, 31.14], [5.95, 1.96, 31.14], [3.96, 1.96, 31.14], [2.1, 7.95, 31.11], [5.83, 7.95, 31.11], [3.96, 7.94, 28.89], [0.0, 1.95, 28.98], [7.91, 7.95, 29.06], [2.08, 1.94, 28.96], [5.84, 1.94, 28.97], [0.0, 7.95, 27.03], [1.87, 1.95, 26.78], [6.05, 1.95, 26.78], [3.96, 2.12, 26.67], [2.06, 7.95, 26.69], [5.86, 7.95, 26.69], [3.96, 3.95, 37.51], [0.01, 5.96, 37.46], [0.0, 3.96, 37.58], [2.08, 5.95, 37.51], [5.85, 5.95, 37.51], [0.0, 3.95, 35.48], [1.95, 5.95, 35.46], [5.98, 5.95, 35.46], [3.96, 5.95, 35.5], [2.09, 3.95, 35.38], [5.83, 3.96, 35.38], [3.96, 3.95, 33.27], [0.0, 5.95, 33.23], [0.0, 3.95, 33.28], [2.07, 5.95, 33.27], [5.85, 5.96, 33.27], [0.01, 3.95, 31.19], [1.97, 5.95, 31.14], [5.96, 5.96, 31.14], [3.96, 5.96, 31.14], [2.1, 3.95, 31.11], [5.83, 3.96, 31.11], [3.96, 3.96, 28.94], [0.01, 5.96, 28.99], [7.9, 3.96, 29.11], [2.08, 5.96, 28.97], [5.85, 5.97, 28.97], [0.0, 3.94, 27.08], [1.87, 5.96, 26.76], [6.05, 5.96, 26.76], [3.96, 5.79, 26.71], [2.07, 3.95, 26.75], [5.85, 3.95, 26.75]], "relaxed_positions_A": [[1.98, 6.35, 7.22], [3.96, 4.25, 7.34], [3.96, 0.13, 7.51], [1.98, 2.05, 7.42], [3.96, 0.29, 10.15], [1.98, 6.17, 10.14], [1.98, 2.21, 10.15], [3.96, 4.09, 10.24], [1.98, 2.25, 12.91], [3.96, 0.15, 12.98], [3.96, 4.14, 12.98], [1.98, 6.04, 13.05], [3.96, 4.21, 15.72], [1.98, 2.11, 15.79], [1.98, 6.11, 15.79], [3.96, 0.01, 15.87], [1.98, 6.17, 18.54], [3.96, 4.07, 18.61], [3.96, 0.07, 18.61], [1.98, 1.97, 18.68], [3.96, 0.13, 21.36], [2.07, 6.0, 21.4], [2.04, 2.05, 21.41], [3.96, 3.89, 21.54], [1.98, 2.07, 24.22], [7.92, 7.88, 23.93], [7.92, 4.03, 24.07], [2.03, 5.84, 24.25], [5.94, 6.35, 7.22], [0.0, 4.25, 7.34], [0.0, 0.13, 7.51], [5.94, 2.05, 7.42], [0.0, 0.29, 10.15], [5.94, 6.17, 10.14], [5.94, 2.21, 10.15], [7.92, 4.09, 10.24], [5.94, 2.25, 12.91], [7.92, 0.15, 12.98], [7.92, 4.14, 12.98], [5.94, 6.04, 13.05], [7.92, 4.21, 15.72], [5.94, 2.11, 15.79], [5.94, 6.11, 15.79], [7.92, 0.01, 15.87], [5.94, 6.17, 18.54], [7.92, 4.07, 18.61], [7.92, 0.07, 18.61], [5.94, 1.97, 18.68], [0.0, 0.16, 21.31], [5.85, 6.0, 21.4], [5.88, 2.05, 21.41], [7.92, 3.93, 21.45], [5.94, 2.07, 24.22], [3.96, 7.95, 24.65], [3.96, 3.96, 25.13], [5.89, 5.84, 24.25], [3.96, 7.95, 37.55], [0.0, 1.96, 37.5], [-0.0, 7.95, 37.61], [2.07, 1.95, 37.55], [5.84, 1.95, 37.55], [0.0, 7.94, 35.52], [1.94, 1.95, 35.5], [5.97, 1.96, 35.5], [3.96, 1.96, 35.53], [2.09, 7.95, 35.41], [5.83, 7.95, 35.41], [3.96, 7.95, 33.3], [0.0, 1.96, 33.27], [-0.0, 7.95, 33.32], [2.07, 1.95, 33.3], [5.85, 1.96, 33.31], [0.0, 7.95, 31.23], [1.96, 1.95, 31.17], [5.96, 1.95, 31.17], [3.96, 1.95, 31.21], [2.1, 7.95, 31.13], [5.82, 7.95, 31.13], [3.96, 7.94, 28.92], [0.0, 1.95, 29.0], [7.92, 7.95, 29.11], [2.09, 1.94, 28.99], [5.83, 1.94, 28.99], [0.0, 7.95, 27.1], [1.86, 1.95, 26.8], [6.06, 1.95, 26.8], [3.96, 2.17, 26.75], [2.04, 7.95, 26.68], [5.88, 7.95, 26.68], [3.96, 3.95, 37.55], [0.0, 5.95, 37.5], [-0.0, 3.95, 37.61], [2.07, 5.95, 37.55], [5.84, 5.95, 37.55], [0.0, 3.95, 35.52], [1.94, 5.95, 35.5], [5.97, 5.95, 35.5], [3.96, 5.95, 35.53], [2.09, 3.95, 35.41], [5.83, 3.95, 35.41], [3.96, 3.95, 33.3], [0.0, 5.95, 33.27], [-0.0, 3.95, 33.32], [2.07, 5.95, 33.3], [5.85, 5.96, 33.31], [0.0, 3.95, 31.24], [1.96, 5.95, 31.17], [5.96, 5.95, 31.17], [3.96, 5.95, 31.21], [2.1, 3.95, 31.12], [5.82, 3.95, 31.12], [3.96, 3.96, 28.97], [0.0, 5.95, 29.01], [7.92, 3.95, 29.13], [2.09, 5.96, 29.01], [5.83, 5.97, 29.01], [0.0, 3.96, 27.13], [1.86, 5.95, 26.77], [6.06, 5.95, 26.77], [3.96, 5.73, 26.78], [2.04, 3.95, 26.72], [5.88, 3.95, 26.72]], "largest_force_eV_per_A": 0.019}, "run_times": ["structure search with the learned potential PET-MAD and D3 (122 atoms): 207 s on 16 vCPUs (AMD EPYC).", "r²SCAN+rVV10 potentials and edges of a bulk crystal in our DFT code (4 atoms): 6 s on 16 vCPUs (AMD EPYC).", "HSE06 band edges of a bulk crystal in our DFT code (4 atoms): 6 s on 16 vCPUs (AMD EPYC).", "r²SCAN+rVV10 relaxation of a slab in our DFT code, 5 runs (56 to 122 atoms): 54 to 625 s each on 16 vCPUs (Intel Xeon).", "r²SCAN+rVV10 single point of a slab in our DFT code, 5 runs (56 to 122 atoms): 49 to 523 s each on 16 vCPUs (Intel Xeon)."]}